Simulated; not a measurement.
{"series": "The Σ83 (119)[1-10] symmetric tilt boundary in diamond crystals", "what_changes": "the crystal", "about": "These values are gathered from the members' own records, and the series may have further members that aren't given here. A pair of members is compared in the methods that have both. The methods disagree on it if two put it in opposite orders, each by more than any stated margin, and it's otherwise too close to tell if one is within that margin. Signs are counted likewise. A percentage is null where the mean size is within the margin. Agreement between methods doesn't show that they're right.", "quantities": [{"quantity": "the boundary's energy, in J/m²", "methods_and_checks": ["DFT at 0 K in the DFT code, on the lowest form that a search with potentials found, but for any that was set aside. r²SCAN relaxed it, and HSE06 and PBEsol are single points, scaled to their own bulk volumes. The parted faces keep the boundary's repeat, with no larger reconstruction, and may keep part of the boundary. A larger repeat or a further search may find a weaker cut. Our energies of semiconductors' boundaries have no lab check, as we found no usable measurement in Si or Ge."], "members": [{"member": "C", "note": "Few or none of the search's random starts led straight to this form, so a lower one may well exist.", "r²SCAN": 3.471, "HSE06": 3.505, "PBEsol": 3.299}, {"member": "Ge", "note": "Few or none of the search's random starts led straight to this form, so a lower one may well exist. The grains are distorted even in their middles (an atom's neighbours lie up to 0.21 Å from their places), so the two boundaries interact. ", "r²SCAN": 0.488, "HSE06": 0.467, "PBEsol": 0.407}, {"member": "Si", "note": "Few or none of the search's random starts led straight to this form, so a lower one may well exist. The grains are distorted even in their middles (an atom's neighbours lie up to 0.18 Å from their places), so the two boundaries interact. ", "r²SCAN": 0.605, "HSE06": 0.591, "PBEsol": 0.506}], "agreement": {"margin": 0.02, "all methods": {"on_each_member's_sign": {"agree": 3, "disagree": 0}, "on_each_pair's_order": {"agree": 3, "disagree": 0}}, "HSE06 against r²SCAN": {"on_each_member's_sign": {"agree": 3, "disagree": 0}, "on_each_pair's_order": {"agree": 3, "disagree": 0}, "mean_difference": -0.000333, "mean_absolute_difference_as_percent_of_the_mean_size": 1.5, "mean_absolute_difference_in_changes_between_members_as_percent_of_their_mean_size": 1.8}, "PBEsol against r²SCAN": {"on_each_member's_sign": {"agree": 3, "disagree": 0}, "on_each_pair's_order": {"agree": 3, "disagree": 0}, "mean_difference": -0.117, "mean_absolute_difference_as_percent_of_the_mean_size": 7.7, "mean_absolute_difference_in_changes_between_members_as_percent_of_their_mean_size": 3.1}}}, {"quantity": "the work of separation, in J/m²", "methods_and_checks": ["DFT at 0 K in the DFT code, on the lowest form that a search with potentials found, but for any that was set aside. r²SCAN relaxed it, and HSE06 and PBEsol are single points, scaled to their own bulk volumes. The parted faces keep the boundary's repeat, with no larger reconstruction, and may keep part of the boundary. A larger repeat or a further search may find a weaker cut. Our energies of semiconductors' boundaries have no lab check, as we found no usable measurement in Si or Ge."], "members": [{"member": "C", "note": "Few or none of the search's random starts led straight to this form, so a lower one may well exist.", "r²SCAN": 7.04, "HSE06": 7.46, "PBEsol": 7.39}, {"member": "Ge", "note": "Few or none of the search's random starts led straight to this form, so a lower one may well exist. The grains are distorted even in their middles (an atom's neighbours lie up to 0.21 Å from their places), so the two boundaries interact. ", "r²SCAN": 1.81, "HSE06": 1.75, "PBEsol": 1.64}, {"member": "Si", "note": "Few or none of the search's random starts led straight to this form, so a lower one may well exist. The grains are distorted even in their middles (an atom's neighbours lie up to 0.18 Å from their places), so the two boundaries interact. ", "r²SCAN": 2.48, "HSE06": 2.47, "PBEsol": 2.31}], "agreement": {"margin": 0.04, "all methods": {"on_each_member's_sign": {"agree": 3, "disagree": 0}, "on_each_pair's_order": {"agree": 3, "disagree": 0}}, "HSE06 against r²SCAN": {"on_each_member's_sign": {"agree": 3, "disagree": 0}, "on_each_pair's_order": {"agree": 3, "disagree": 0}, "mean_difference": 0.117, "mean_absolute_difference_as_percent_of_the_mean_size": 4.3, "mean_absolute_difference_in_changes_between_members_as_percent_of_their_mean_size": 9.2}, "PBEsol against r²SCAN": {"on_each_member's_sign": {"agree": 3, "disagree": 0}, "on_each_pair's_order": {"agree": 3, "disagree": 0}, "mean_difference": 0.00333, "mean_absolute_difference_as_percent_of_the_mean_size": 6.1, "mean_absolute_difference_in_changes_between_members_as_percent_of_their_mean_size": 9.9}}}, {"quantity": "the excess volume, in Å³/Å²", "methods_and_checks": ["DFT at 0 K in the DFT code, on the lowest form that a search with potentials found, but for any that was set aside. r²SCAN relaxed it, and HSE06 and PBEsol are single points, scaled to their own bulk volumes. The parted faces keep the boundary's repeat, with no larger reconstruction, and may keep part of the boundary. A larger repeat or a further search may find a weaker cut. Our energies of semiconductors' boundaries have no lab check, as we found no usable measurement in Si or Ge."], "members": [{"member": "C", "note": "Few or none of the search's random starts led straight to this form, so a lower one may well exist.", "r²SCAN": 0.17}, {"member": "Ge", "note": "Few or none of the search's random starts led straight to this form, so a lower one may well exist. The grains are distorted even in their middles (an atom's neighbours lie up to 0.21 Å from their places), so the two boundaries interact. ", "r²SCAN": 0.18}, {"member": "Si", "note": "Few or none of the search's random starts led straight to this form, so a lower one may well exist. The grains are distorted even in their middles (an atom's neighbours lie up to 0.18 Å from their places), so the two boundaries interact. ", "r²SCAN": 0.17}]}]}